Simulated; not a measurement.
{"series": "Ordered monolayers: R = undec-10-enyl; bare Au(111); 5.49 molecules per nm²", "what_changes": "the head", "about": "These values are gathered from the members' own records, and the series may have further members that aren't given here. A pair of members is compared in the methods that have both. The methods disagree on it if two put it in opposite orders, each by more than any stated margin, and it's otherwise too close to tell if one is within that margin. Signs are counted likewise. A percentage is null where the mean size is within the margin. Agreement between methods doesn't show that they're right.", "quantities": [{"quantity": "the energy of the equation, per molecule, in eV", "methods_and_checks": ["Plane-wave PAW DFT in VASP 6.6.1, at 0 K with no vibrations. rev-vdW-DF2 relaxed the structures, and r²SCAN+rVV10, optB88-vdW and BEEF-vdW are single points on those. These calculations missed our marks against measured monolayers, as their changes of work function are off by 69 to 87%, mostly too negative, and their energies are unchecked. A second, harder search of 55 random layers found a packing over 0.1 eV lower for 3 of them, by up to 0.3 eV (16%). It moved their changes of work function, which depend strongly on the packing, by about 0.14 eV (12%) on average, and by up to 1.6 eV."], "members": [{"member": "R–COOH → RCOO* + ½ H₂", "rev-vdW-DF2": -0.62, "r²SCAN+rVV10": -0.78, "optB88-vdW": -1.08, "BEEF-vdW": 0.11}, {"member": "R–SH → RS* + ½ H₂", "rev-vdW-DF2": -1.24, "r²SCAN+rVV10": -1.34, "optB88-vdW": -1.56, "BEEF-vdW": -0.39}], "agreement": {"margin": 0.1, "all methods": {"on_each_member's_sign": {"agree": 1, "disagree": 1}, "on_each_pair's_order": {"agree": 1, "disagree": 0}}, "r²SCAN+rVV10 against rev-vdW-DF2": {"on_each_member's_sign": {"agree": 2, "disagree": 0}, "on_each_pair's_order": {"agree": 1, "disagree": 0}, "mean_difference": -0.13, "mean_absolute_difference_as_percent_of_the_mean_size": 14.0, "mean_absolute_difference_in_changes_between_members_as_percent_of_their_mean_size": 9.7}, "optB88-vdW against rev-vdW-DF2": {"on_each_member's_sign": {"agree": 2, "disagree": 0}, "on_each_pair's_order": {"agree": 1, "disagree": 0}, "mean_difference": -0.39, "mean_absolute_difference_as_percent_of_the_mean_size": 41.9, "mean_absolute_difference_in_changes_between_members_as_percent_of_their_mean_size": 22.6}, "BEEF-vdW against rev-vdW-DF2": {"on_each_member's_sign": {"agree": 1, "disagree": 1}, "on_each_pair's_order": {"agree": 1, "disagree": 0}, "mean_difference": 0.79, "mean_absolute_difference_as_percent_of_the_mean_size": 84.9, "mean_absolute_difference_in_changes_between_members_as_percent_of_their_mean_size": 19.4}}}, {"quantity": "the change of work function, in eV", "methods_and_checks": ["Plane-wave PAW DFT in VASP 6.6.1, at 0 K with no vibrations. rev-vdW-DF2 relaxed the structures, and r²SCAN+rVV10, optB88-vdW and BEEF-vdW are single points on those. These calculations missed our marks against measured monolayers, as their changes of work function are off by 69 to 87%, mostly too negative, and their energies are unchecked. A second, harder search of 55 random layers found a packing over 0.1 eV lower for 3 of them, by up to 0.3 eV (16%). It moved their changes of work function, which depend strongly on the packing, by about 0.14 eV (12%) on average, and by up to 1.6 eV."], "members": [{"member": "R–COOH → RCOO* + ½ H₂", "rev-vdW-DF2": -0.67, "r²SCAN+rVV10": -0.49, "optB88-vdW": -0.61, "BEEF-vdW": -0.39}, {"member": "R–SH → RS* + ½ H₂", "rev-vdW-DF2": -1.15, "r²SCAN+rVV10": -1.02, "optB88-vdW": -1.1, "BEEF-vdW": -0.91}], "agreement": {"margin": 0.3, "all methods": {"on_each_member's_sign": {"agree": 2, "disagree": 0}, "on_each_pair's_order": {"agree": 1, "disagree": 0}}, "r²SCAN+rVV10 against rev-vdW-DF2": {"on_each_member's_sign": {"agree": 2, "disagree": 0}, "on_each_pair's_order": {"agree": 1, "disagree": 0}, "mean_difference": 0.155, "mean_absolute_difference_as_percent_of_the_mean_size": 17.0, "mean_absolute_difference_in_changes_between_members_as_percent_of_their_mean_size": 10.4}, "optB88-vdW against rev-vdW-DF2": {"on_each_member's_sign": {"agree": 2, "disagree": 0}, "on_each_pair's_order": {"agree": 1, "disagree": 0}, "mean_difference": 0.055, "mean_absolute_difference_as_percent_of_the_mean_size": 6.0, "mean_absolute_difference_in_changes_between_members_as_percent_of_their_mean_size": 2.1}, "BEEF-vdW against rev-vdW-DF2": {"on_each_member's_sign": {"agree": 2, "disagree": 0}, "on_each_pair's_order": {"agree": 1, "disagree": 0}, "mean_difference": 0.26, "mean_absolute_difference_as_percent_of_the_mean_size": 28.6, "mean_absolute_difference_in_changes_between_members_as_percent_of_their_mean_size": 8.3}}}]}